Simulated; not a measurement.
{"formula": "TaO2", "space_group": "I4_1/a", "property": "lattice thermal conductivity", "of": {"temperature_K": 300}, "method": {"name": "the phonons' Boltzmann equation with three-phonon, four-phonon and isotope scattering, and wave-like tunnelling between branches, on forces from r²SCAN", "program": "The DFT code, phono3py 4.13 and FourPhonon 1.3, with our own scripts for the force constants", "known_error": "In our test of r²SCAN near 300 K on 44 crystals that are bonded in three dimensions, it lay typically 13% above single crystals' measured values and 50% above polycrystals', and one in ten was off by a factor of 2."}, "notes": ["The conductivity is a mean over directions, for the perfect lattice as it is at 0 K, whether or not that survives to this temperature.", "The force constants were fitted to the forces in 58 randomly displaced supercells, with Born charges found by perturbation theory with r²SCAN.", "The strongest bonds set the cubic forces' share, which says little of a loosely held atom.", "The carriers' medians are weighted by the heat that each mode carries, and that of the free path needn't be the product of the other two. These medians follow whichever modes still carry the heat, so more scattering can raise them.", "Branches are counted from the lowest at each wavevector.", "The phonons' mesh has 350 wavevectors, and a listed mode's share of the heat is that of all its equivalent wavevectors together. The modes nearest Γ also stand for the longer waves that the mesh misses, so their shares, and those of the lowest frequencies, depend on the mesh.", "Tunnelling between branches is in the conductivity, and is left out of the shares of the heat and of the medians.", "The grains' walls are taken to scatter every phonon. The values by axis within one grain have the bulk crystal's tunnelling.", "Wavevectors q are in the reciprocal axes of the conventional cell.", "The values leave out spin–orbit coupling."], "caution": "The crystal's structure or ground state is in some doubt; see the notes after the results.", "values": {"conductivity_W_per_m_K": 8.9, "conductivity_by_axis_W_per_m_K": {"a": 7.5, "b": 7.5, "c": 12}, "isotopically_pure_conductivity_W_per_m_K": 8.9, "conductivity_in_100_nm_grains_W_per_m_K": 5.7, "conductivity_by_axis_within_one_100_nm_grain_W_per_m_K": {"a": 4.9, "b": 4.9, "c": 7.4}, "frequency_below_which_heat_is_carried_in_100_nm_grains_cm-1": {"50%": 87, "90%": 258}, "percent_of_heat_by_the_lowest_three_branches_in_100_nm_grains": 45, "lattice_thermal_diffusivity_mm2_per_s": 3.3, "isochoric_heat_capacity_MJ_per_m3_K": 2.72, "heat_carriers": {"median_free_path_nm": 43, "median_speed_km_per_s": 2.7, "median_lifetime_ps": 14, "percent_of_heat_capacity_that_carries_half_the_heat": 0.97}, "frequency_below_which_heat_is_carried_cm-1": {"50%": 65, "90%": 212}, "percent_of_heat_by_frequency_cm-1": {"0 to 50": 34, "50 to 100": 37, "100 to 150": 11, "150 to 200": 7, "200 to 250": 4, "250 to 300": 2, "over 300": 5}, "percent_of_heat_by_branch": {"1": 29, "2": 15, "3": 17, "4": 5, "5": 6, "6": 2, "7 to 72": 25}, "modes_that_carry_the_most_heat": [{"branch": 1, "at": "q = (1/5, 0, 0)", "equivalent_wavevectors": 4, "frequency_cm-1": 22, "speed_km_per_s": 3.1, "lifetime_ps": 170, "percent_of_heat": 5.8}, {"branch": 3, "at": "q = (1/5, 0, 0)", "equivalent_wavevectors": 4, "frequency_cm-1": 39, "speed_km_per_s": 5.5, "lifetime_ps": 44, "percent_of_heat": 4.7}, {"branch": 3, "at": "q = (1/5, 0, 1/7)", "equivalent_wavevectors": 8, "frequency_cm-1": 65, "speed_km_per_s": 5.2, "lifetime_ps": 21, "percent_of_heat": 3.9}, {"branch": 3, "at": "q = (0, 0, 1/7)", "equivalent_wavevectors": 2, "frequency_cm-1": 53, "speed_km_per_s": 6.4, "lifetime_ps": 32, "percent_of_heat": 2.9}, {"branch": 1, "at": "q = (1/5, 0, 1/7)", "equivalent_wavevectors": 8, "frequency_cm-1": 32, "speed_km_per_s": 3.0, "lifetime_ps": 46, "percent_of_heat": 2.8}, {"branch": 1, "at": "q = (1/5, 1/5, 1/7)", "equivalent_wavevectors": 8, "frequency_cm-1": 34, "speed_km_per_s": 2.8, "lifetime_ps": 63, "percent_of_heat": 2.8}, {"branch": 2, "at": "q = (0, 0, 1/7)", "equivalent_wavevectors": 2, "frequency_cm-1": 26, "speed_km_per_s": 3.2, "lifetime_ps": 130, "percent_of_heat": 2.8}, {"branch": 1, "at": "q = (0, 0, 1/7)", "equivalent_wavevectors": 2, "frequency_cm-1": 26, "speed_km_per_s": 3.2, "lifetime_ps": 130, "percent_of_heat": 2.8}], "heat_capacity_weighted_anharmonic_linewidth_percent_of_frequency": 1.7, "cubic_forces_at_classical_thermal_displacements_percent_of_harmonic": 15, "four_phonon_percent_of_heat_carrying_phonons_scattering": 3, "tunnelling_percent_of_conductivity": 7}, "structure": {"origin_choice": 2, "cell": {"a": 9.696, "c": 5.95}, "sites": [["Ta", "16f", 0.0107, 0.0064, 0.2749], ["O", "16f", 0.102, 0.4019, 0.0077], ["O", "16f", 0.1099, 0.3844, 0.4852]], "relaxed_in": "r²SCAN", "starting_structure": "a guess, made by putting other elements into another crystal's structure, and relaxing or resizing it with learned potentials"}, "ground_state": {"method": "r²SCAN", "program": "dft", "energy_above_hull_meV_per_atom": 40, "magnetic_order": "none"}, "notes_on_the_results": {"notes": ["The conductivity would be 3% higher without four-phonon scattering, and 1% lower in the relaxation-time approximation.", "Our own correction for the longest sound waves, which phono3py's mesh samples poorly, gives 13% of the conductivity.", "Tunnelling isn't calculated again for the mean values without four-phonon scattering, with one isotope of each element and in grains, but is held at 0.58 W/(m K).", "By the fitted force constants, the lowest optical mode at Γ is 58 cm⁻¹, moving the atoms mostly perpendicular to c, with 94% of its kinetic energy on Ta; and the lowest mode of the waves that double the cell, at q = (1/2, 1/2, 0), is 48 cm⁻¹, moving the atoms mostly perpendicular to c, with 90% of its kinetic energy on Ta.", "A separate calculation of its harmonic spectrum, by frozen waves, found no imaginary mode at its own wavevectors.", "The remaining notes are on the crystal's structure and ground state.", "In r²SCAN, a gap as narrow as this crystal's is often half the real one, or less."]}, "run_times": {"this_property": ["Drawing of randomly displaced supercells: 2 s on 4 vCPUs (Intel Xeon).", "r²SCAN single point, 62 runs: from 38 s (72 atoms, 3×3×3 k-mesh) to 2.8 min (120 atoms, 3×3×3 k-mesh) on 16 vCPUs (AMD EPYC), summing to 90 min.", "r²SCAN DFPT permittivity and Born charges with their ground state (24 atoms, 160 k-points, further k-points of its own for the field's response): 60 s on 16 vCPUs (AMD EPYC).", "phono3py and FourPhonon, phonon Boltzmann transport with three-phonon scattering and randomly sampled four-phonon processes, after a fit of force constants to given forces (24 atoms, 350 three-phonon q-points): 5.3 min on 16 vCPUs (AMD EPYC).", "Together these used 26 vCPU-hours."]}}